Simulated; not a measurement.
{"material": "P2₁/c HfO₂(10-1) on F-43m ZnTe(110)", "family": "junctions of semiconductors and insulators", "design": {"substrate": "ZnTe", "film": "HfO2", "fit": 1}, "method": "One abrupt interface between two stoichiometric slabs in vacuum, at 0 K, with the film strained to the substrate. Indices are on the axes of each space group's standard setting. Each crystal was relaxed beforehand in r²SCAN+rVV10 in VASP. The learned potential PET-MAD ranked its faces and endings, and with D3 chose the arrangement, and but for magnetic metals and some other magnets set the film's thinning and inner displacements and each slab's far face, which DFT holds as they are. r²SCAN+rVV10 in our DFT code (PAW, 480 eV, dipole correction) relaxed up to 6 Å on each side of the interface, and the same atoms of each slab alone, for up to three pairs of endings. The values are those of the pair with the highest work of separation less the cost of its two cuts, which is the potential's less what the bare slabs gain in DFT. Band edges are those of the unstrained bulk crystals in HSE06, plus any spin–orbit shift from r²SCAN in VASP, lined up by the atoms' potentials in each slab's middle, and followed to the interface along any field there.", "check_against_measurements": {"summary": "The valence offsets were compared with published measurements on 103 pairs, whatever face was measured, and the conduction offsets on 40, many of them derived from measured gaps. They were 0.91 and 0.93 eV off (root mean square). Half of the valence offsets were within 0.38 eV, but 19 missed by over 1 eV, and the worst by 3.9 eV. Sorted afterwards, those with a face that is said to be made neutral by a partly filled plane, or with a warning of a field, did no better than predicting no change, and those with a gap of over 6 eV were about 1.2 eV off. The work and the dipole are unchecked. About a fifth of the library was added after this comparison: most of its magnets, ordered alloys and semimetals, every crystal of over 24 atoms, and those with Pr, Nd or a noble gas.", "properties": {"valence offset": {"bar": "missed, with a mean error in a change of 0.92 eV, against a bar of 0.35 and 1.76 for predicting no change", "least_change_taken_as_resolved": "0.95 eV"}, "conduction offset": {"bar": "missed, with a mean error in a change of 0.70 eV, against a bar of 0.35 and 1.42 for predicting no change", "least_change_taken_as_resolved": "0.95 eV"}}}, "known_limit": "Our DFT code often warns that a k-mesh, which is shifted off Γ, lacks the crystal's symmetry. For 107 bulk crystals with that warning, the HSE06 gaps were within 0.1 eV of VASP's. Its effect on the slabs is untested.", "warnings": ["Nothing tests how far the two crystals would react in time, or whether this interface could be grown. Other faces, endings or oxygen contents can give very different values."], "caution": "Some of these results are doubtful; see the notes after them.", "substrate": {"formula": "ZnTe", "space_group": "F-43m", "lattice_lengths_A": [6.085, 6.085, 6.085], "face": "(110)", "cells_in_the_ending": 1, "outer_planes_before_relaxing": "ZnTe, ZnTe at 2.2 Å", "on_the_relaxed_bare_face": "each element's outermost atom lies at a depth of 0.0 Å for Te and 0.7 Å for Zn", "hse06_gap_eV": 2.03, "r2scan_rvv10_gap_without_spin_orbit_coupling_eV": 1.83, "spin_orbit_coupling_included": true, "bare_ionisation_energy_eV": 5.37, "bare_electron_affinity_eV": 3.33}, "film": {"formula": "HfO2", "space_group": "P2_1/c", "lattice_lengths_A": [5.093, 5.17, 5.267], "face": "(10-1)", "cells_in_the_ending": 1, "outer_planes_before_relaxing": "O, HfO at 0.7 Å, HfO at 1.1 Å, O₂ at 1.9 Å (the cut goes through a plane of O₂, and leaves it partly filled, with O)", "on_the_relaxed_bare_face": "each element's outermost atom lies at a depth of 0.0 Å for O and 0.9 Å for Hf", "note": "The lattice lengths are the unstrained crystal's, and the bare levels the strained film's.", "hse06_gap_eV": 5.67, "r2scan_rvv10_gap_without_spin_orbit_coupling_eV": 4.57, "spin_orbit_coupling_included": true, "bare_ionisation_energy_eV": 7.33, "bare_electron_affinity_eV": 1.67}, "fit": "3 cells of HfO₂(10-1) on 4 of ZnTe(110), with [111] along [1-10], in 104.7 Å² and 252 atoms; the film is strained by +4.9% and −3.9% in the plane and +0.2% along its normal", "values": {"valence_offset_eV": -2.87, "conduction_offset_eV": 0.76, "work_of_separation_J_per_m2": 0.76, "shortest_distance_across_A": 1.85, "interface_dipole_eV": -0.91, "alignment": "straddling (type I), with the lower conduction edge in ZnTe and the higher valence edge in ZnTe"}, "standard_errors": {}, "definitions": {"valence_offset_eV": "The film's valence edge less the substrate's.", "conduction_offset_eV": "The film's conduction edge less the substrate's.", "work_of_separation_J_per_m2": "The energy to part the interface into two relaxed slabs, with the film still strained.", "shortest_distance_across_A": "The shortest distance between an atom of the substrate and one of the film.", "interface_dipole_eV": "How far joining raises the film's levels against the substrate's, from where a common vacuum level puts them."}, "search": ["the learned potential PET-MAD, with D3's dispersion, relaxed 32 placings, and has a work of separation of 0.81 J/m² for this one", "ZnTe ends, before relaxing and in one cell of its face, in ZnTe, ZnTe at 2.2 Å", "HfO₂ ends, before relaxing and in one cell of its face, in O, HfO at 0.7 Å, HfO at 1.1 Å, O₂ at 1.9 Å (the cut goes through a plane of O₂, and leaves it partly filled, with O)"], "other_endings": [], "bonding": "shortest distance across 1.85 Å (O–Zn, the film's atom first); contacts within 1.17 times their covalent radii and 0.7 Å of both atoms' shortest: O–Zn 1.9 per nm² at 1.85–1.87 Å, Hf–Te 3.8 per nm² at 2.96–3.20 Å", "structure": {"cell_A": [[8.606, 0.0, 0.0], [0.0, 12.171, 0.0], [0.0, 0.0, 53.76]], "symbols": "Zn Te Zn Te Zn Te Zn Te Zn Te Zn Te Zn Te Zn Te Zn Te Zn Te Zn Te Zn Te Zn Te Zn Te Zn Te Zn Te Zn Te Zn Te Zn Te Zn Te Zn Te Zn Te Zn Te Zn Te Zn Te Zn Te Zn Te Zn Te Zn Te Zn Te Zn Te Zn Te Zn Te Zn Te Zn Te Zn Te O Hf O O Hf O O Hf O O Hf O O Hf O O Hf O O Hf O O Hf O O Hf O O Hf O O Hf O O Hf O O Hf O O Hf O O Hf O O Hf O O Hf O O Hf O O Hf O O Hf O O Hf O O Hf O O Hf O O Hf O O Hf O O Hf O O Hf O O Hf O O Hf O O Hf O O Hf O O Hf O O Hf O O Hf O O Hf O O Hf O O Hf O O Hf O O Hf O O Hf O O Hf O O Hf O O Hf O O Hf O O Hf O O Hf O O Hf O O Hf O O Hf O O Hf O O Hf O O Hf O O Hf O O Hf O O Hf O O Hf O O Hf O O Hf O O Hf O O Hf O", "substrate_atoms": 72, "positions_from_the_learned_potential_A": [[8.6, 11.7, 8.12], [2.15, 4.4, 7.39], [2.15, 3.06, 9.66], [8.6, 1.53, 9.76], [0.0, 6.07, 11.91], [2.15, 4.55, 11.86], [2.15, 3.04, 14.03], [0.0, 1.52, 14.03], [0.0, 0.0, 16.18], [2.15, 4.56, 16.18], [2.15, 3.04, 18.33], [0.0, 1.52, 18.33], [8.6, 0.02, 20.5], [2.16, 4.53, 20.52], [2.21, 3.04, 22.74], [0.03, 1.52, 22.68], [0.03, 11.69, 24.32], [2.18, 4.55, 24.89], [8.6, 5.62, 8.12], [2.15, 10.49, 7.39], [2.15, 9.14, 9.66], [8.6, 7.61, 9.76], [0.0, 12.16, 11.91], [2.15, 10.63, 11.86], [2.15, 9.13, 14.03], [0.0, 7.61, 14.03], [0.0, 6.09, 16.18], [2.15, 10.65, 16.18], [2.15, 9.13, 18.33], [0.0, 7.61, 18.33], [8.6, 6.04, 20.45], [2.14, 10.66, 20.48], [2.2, 9.11, 22.62], [0.02, 7.66, 22.53], [0.02, 5.68, 24.16], [2.15, 10.36, 24.92], [4.3, 11.7, 8.12], [6.45, 4.4, 7.39], [6.45, 3.06, 9.66], [4.3, 1.53, 9.76], [4.3, 6.07, 11.91], [6.45, 4.55, 11.86], [6.45, 3.04, 14.03], [4.3, 1.52, 14.03], [4.3, 0.0, 16.18], [6.45, 4.56, 16.18], [6.45, 3.04, 18.33], [4.3, 1.52, 18.33], [4.31, 12.15, 20.44], [6.46, 4.5, 20.51], [6.41, 2.94, 22.71], [4.28, 1.44, 22.58], [4.26, 11.93, 24.61], [6.32, 4.69, 24.69], [4.3, 5.62, 8.12], [6.45, 10.49, 7.39], [6.45, 9.14, 9.66], [4.3, 7.61, 9.76], [4.3, 12.16, 11.91], [6.45, 10.63, 11.86], [6.45, 9.13, 14.03], [4.3, 7.61, 14.03], [4.3, 6.09, 16.18], [6.45, 10.65, 16.18], [6.45, 9.13, 18.33], [4.3, 7.61, 18.33], [4.33, 6.04, 20.45], [6.47, 10.64, 20.52], [6.46, 9.13, 22.73], [4.33, 7.65, 22.5], [4.16, 6.26, 24.68], [6.44, 10.53, 25.05], [1.93, 11.37, 46.37], [6.54, 2.63, 45.49], [7.7, 0.4, 45.48], [5.76, 10.79, 45.35], [6.8, 8.71, 45.17], [0.45, 8.51, 44.77], [5.72, 1.58, 44.11], [6.78, 11.83, 43.84], [0.67, 11.53, 43.6], [7.35, 9.85, 43.37], [1.0, 9.49, 43.13], [4.97, 11.75, 42.74], [7.53, 0.82, 42.26], [0.94, 0.39, 41.72], [2.09, 10.47, 41.52], [0.15, 8.74, 41.37], [4.18, 10.67, 41.23], [6.2, 10.19, 40.67], [0.07, 11.48, 40.27], [1.23, 9.74, 39.74], [6.43, 1.25, 39.56], [4.56, 11.76, 39.4], [6.9, 11.39, 39.22], [8.05, 9.65, 38.69], [1.93, 10.94, 38.29], [6.82, 2.31, 37.76], [7.95, 0.23, 37.58], [6.03, 10.67, 37.42], [7.16, 8.59, 37.25], [0.58, 8.08, 36.72], [5.93, 1.25, 36.31], [7.08, 11.69, 35.78], [0.81, 11.32, 35.6], [7.55, 9.65, 35.45], [1.28, 9.28, 35.27], [5.3, 11.6, 34.73], [7.78, 0.71, 34.33], [1.2, 0.2, 33.8], [2.33, 10.3, 33.62], [0.4, 8.56, 33.47], [4.4, 10.54, 33.29], [6.43, 10.03, 32.76], [0.3, 11.32, 32.36], [1.42, 9.55, 31.8], [6.62, 1.09, 31.62], [4.77, 11.57, 31.47], [7.12, 11.21, 31.32], [8.22, 9.44, 30.83], [1.97, 10.46, 29.91], [7.07, 2.09, 29.81], [8.19, 0.11, 29.74], [6.26, 10.66, 29.42], [7.48, 8.28, 29.29], [3.71, 11.97, 28.83], [6.36, 1.07, 28.12], [7.45, 11.47, 27.96], [0.83, 11.51, 27.66], [8.05, 9.54, 27.81], [1.58, 9.61, 27.97], [4.41, 1.05, 25.91], [4.8, 3.26, 46.37], [0.8, 6.69, 45.49], [1.96, 4.46, 45.48], [0.02, 2.68, 45.35], [1.06, 0.6, 45.17], [3.32, 0.4, 44.77], [8.59, 5.63, 44.11], [1.04, 3.72, 43.84], [3.54, 3.41, 43.6], [1.61, 1.73, 43.37], [3.87, 1.37, 43.13], [7.84, 3.64, 42.74], [1.8, 4.88, 42.26], [3.81, 4.45, 41.72], [4.96, 2.36, 41.52], [3.02, 0.63, 41.37], [7.05, 2.55, 41.23], [0.46, 2.08, 40.67], [2.94, 3.36, 40.27], [4.1, 1.62, 39.74], [0.7, 5.31, 39.56], [7.43, 3.64, 39.4], [1.16, 3.28, 39.22], [2.32, 1.54, 38.69], [4.8, 2.82, 38.29], [1.09, 6.37, 37.76], [2.22, 4.29, 37.58], [0.29, 2.56, 37.42], [1.42, 0.47, 37.25], [3.45, 12.14, 36.72], [0.19, 5.31, 36.31], [1.34, 3.57, 35.78], [3.68, 3.2, 35.6], [1.81, 1.53, 35.45], [4.15, 1.17, 35.27], [8.17, 3.48, 34.73], [2.04, 4.77, 34.33], [4.07, 4.26, 33.8], [5.2, 2.18, 33.62], [3.27, 0.45, 33.47], [7.27, 2.42, 33.29], [0.69, 1.92, 32.76], [3.17, 3.2, 32.36], [4.32, 1.45, 31.82], [0.92, 5.13, 31.69], [7.64, 3.45, 31.49], [1.38, 3.13, 31.33], [2.49, 1.27, 30.89], [4.92, 2.42, 30.09], [1.41, 6.16, 29.86], [2.4, 4.2, 29.74], [0.53, 2.44, 29.51], [1.66, 0.41, 29.29], [6.63, 3.88, 28.97], [0.59, 5.34, 28.22], [1.53, 3.44, 27.84], [3.7, 3.37, 27.69], [2.14, 1.5, 27.74], [4.29, 1.45, 27.71], [8.4, 3.38, 26.9], [7.67, 7.31, 46.37], [3.67, 10.75, 45.49], [4.83, 8.52, 45.48], [2.89, 6.73, 45.35], [3.93, 4.66, 45.17], [6.19, 4.45, 44.77], [2.86, 9.69, 44.11], [3.91, 7.77, 43.84], [6.41, 7.47, 43.6], [4.48, 5.79, 43.37], [6.74, 5.43, 43.13], [2.1, 7.69, 42.74], [4.67, 8.93, 42.26], [6.68, 8.5, 41.72], [7.83, 6.42, 41.52], [5.89, 4.69, 41.37], [1.31, 6.61, 41.23], [3.33, 6.13, 40.67], [5.81, 7.42, 40.27], [6.96, 5.68, 39.74], [3.56, 9.37, 39.56], [1.7, 7.7, 39.4], [4.03, 7.33, 39.22], [5.19, 5.59, 38.69], [7.67, 6.88, 38.29], [3.96, 10.43, 37.76], [5.08, 8.35, 37.58], [3.16, 6.61, 37.42], [4.29, 4.53, 37.25], [6.32, 4.03, 36.72], [3.06, 9.37, 36.31], [4.21, 7.63, 35.78], [6.55, 7.26, 35.6], [4.68, 5.59, 35.45], [7.01, 5.22, 35.27], [2.43, 7.54, 34.73], [4.91, 8.83, 34.33], [6.94, 8.32, 33.8], [8.07, 6.24, 33.62], [6.14, 4.51, 33.47], [1.53, 6.48, 33.29], [3.56, 5.97, 32.76], [6.04, 7.26, 32.36], [7.19, 5.49, 31.83], [3.71, 9.25, 31.57], [1.93, 7.52, 31.49], [4.29, 7.17, 31.3], [5.38, 5.38, 30.86], [7.97, 6.59, 30.31], [4.26, 10.23, 29.78], [5.43, 8.27, 29.76], [3.49, 6.5, 29.44], [4.49, 4.39, 29.3], [1.04, 7.94, 28.87], [3.57, 9.19, 28.16], [4.77, 7.34, 27.83], [6.85, 7.12, 27.7], [5.15, 5.38, 27.7], [7.29, 4.97, 27.48], [4.12, 7.5, 26.06]], "relaxed_positions_A": [[8.6, 11.7, 8.12], [2.15, 4.4, 7.39], [2.15, 3.06, 9.66], [8.6, 1.53, 9.76], [0.0, 6.07, 11.91], [2.15, 4.55, 11.86], [2.15, 3.04, 14.03], [0.0, 1.52, 14.03], [0.0, 0.0, 16.18], [2.15, 4.56, 16.18], [2.15, 3.04, 18.33], [0.0, 1.52, 18.33], [8.61, 0.03, 20.49], [2.16, 4.54, 20.53], [2.2, 3.04, 22.75], [0.03, 1.51, 22.7], [0.08, 11.71, 24.36], [2.18, 4.54, 24.92], [8.6, 5.62, 8.12], [2.15, 10.49, 7.39], [2.15, 9.14, 9.66], [8.6, 7.61, 9.76], [0.0, 12.16, 11.91], [2.15, 10.63, 11.86], [2.15, 9.13, 14.03], [0.0, 7.61, 14.03], [0.0, 6.09, 16.18], [2.15, 10.65, 16.18], [2.15, 9.13, 18.33], [0.0, 7.61, 18.33], [8.6, 6.05, 20.44], [2.14, 10.66, 20.49], [2.2, 9.12, 22.63], [0.02, 7.66, 22.54], [0.02, 5.68, 24.17], [2.19, 10.35, 24.95], [4.3, 11.7, 8.12], [6.45, 4.4, 7.39], [6.45, 3.06, 9.66], [4.3, 1.53, 9.76], [4.3, 6.07, 11.91], [6.45, 4.55, 11.86], [6.45, 3.04, 14.03], [4.3, 1.52, 14.03], [4.3, 0.0, 16.18], [6.45, 4.56, 16.18], [6.45, 3.04, 18.33], [4.3, 1.52, 18.33], [4.31, 12.15, 20.43], [6.47, 4.5, 20.52], [6.42, 2.95, 22.71], [4.28, 1.45, 22.57], [4.31, 11.94, 24.58], [6.32, 4.68, 24.72], [4.3, 5.62, 8.12], [6.45, 10.49, 7.39], [6.45, 9.14, 9.66], [4.3, 7.61, 9.76], [4.3, 12.16, 11.91], [6.45, 10.63, 11.86], [6.45, 9.13, 14.03], [4.3, 7.61, 14.03], [4.3, 6.09, 16.18], [6.45, 10.65, 16.18], [6.45, 9.13, 18.33], [4.3, 7.61, 18.33], [4.33, 6.04, 20.44], [6.47, 10.66, 20.52], [6.46, 9.13, 22.71], [4.33, 7.65, 22.5], [4.17, 6.26, 24.69], [6.48, 10.53, 25.06], [1.92, 11.37, 46.37], [6.52, 2.64, 45.5], [7.68, 0.41, 45.49], [5.75, 10.79, 45.36], [6.79, 8.72, 45.18], [0.44, 8.51, 44.78], [5.71, 1.58, 44.12], [6.77, 11.83, 43.85], [0.66, 11.53, 43.61], [7.34, 9.85, 43.38], [0.99, 9.49, 43.14], [4.96, 11.75, 42.75], [7.52, 0.82, 42.27], [0.92, 0.39, 41.73], [2.07, 10.47, 41.53], [0.13, 8.75, 41.38], [4.16, 10.67, 41.24], [6.19, 10.19, 40.68], [0.06, 11.48, 40.28], [1.21, 9.74, 39.75], [6.42, 1.26, 39.57], [4.55, 11.76, 39.41], [6.88, 11.39, 39.23], [8.04, 9.65, 38.7], [1.91, 10.94, 38.3], [6.81, 2.32, 37.77], [7.94, 0.24, 37.59], [6.01, 10.67, 37.43], [7.14, 8.59, 37.26], [0.56, 8.08, 36.72], [5.91, 1.26, 36.32], [7.06, 11.69, 35.79], [0.8, 11.32, 35.61], [7.53, 9.65, 35.46], [1.26, 9.28, 35.28], [5.29, 11.6, 34.74], [7.77, 0.72, 34.34], [1.19, 0.21, 33.81], [2.32, 10.3, 33.63], [0.39, 8.56, 33.48], [4.39, 10.54, 33.3], [6.42, 10.03, 32.77], [0.29, 11.32, 32.37], [1.41, 9.55, 31.8], [6.61, 1.09, 31.64], [4.75, 11.57, 31.5], [7.11, 11.21, 31.32], [8.21, 9.43, 30.85], [1.96, 10.46, 29.93], [7.06, 2.08, 29.82], [8.19, 0.1, 29.76], [6.24, 10.67, 29.44], [7.47, 8.26, 29.3], [3.69, 11.97, 28.84], [6.35, 1.06, 28.16], [7.45, 11.47, 27.97], [0.83, 11.52, 27.66], [8.05, 9.55, 27.85], [1.57, 9.61, 27.98], [4.41, 1.02, 25.93], [4.79, 3.26, 46.37], [0.79, 6.69, 45.5], [1.94, 4.46, 45.49], [0.01, 2.68, 45.36], [1.05, 0.6, 45.18], [3.3, 0.4, 44.78], [8.58, 5.64, 44.12], [1.03, 3.72, 43.85], [3.53, 3.42, 43.61], [1.6, 1.74, 43.38], [3.86, 1.38, 43.14], [7.82, 3.64, 42.75], [1.78, 4.88, 42.27], [3.79, 4.45, 41.73], [4.94, 2.36, 41.53], [3.0, 0.63, 41.38], [7.03, 2.55, 41.24], [0.45, 2.08, 40.68], [2.93, 3.37, 40.28], [4.08, 1.63, 39.75], [0.68, 5.31, 39.57], [7.42, 3.65, 39.41], [1.15, 3.28, 39.23], [2.3, 1.54, 38.7], [4.78, 2.82, 38.3], [1.07, 6.37, 37.77], [2.2, 4.29, 37.59], [0.27, 2.56, 37.43], [1.4, 0.48, 37.26], [3.43, 12.14, 36.72], [0.17, 5.31, 36.32], [1.33, 3.57, 35.79], [3.66, 3.2, 35.61], [1.8, 1.54, 35.46], [4.13, 1.17, 35.28], [8.15, 3.49, 34.74], [2.03, 4.77, 34.34], [4.06, 4.26, 33.81], [5.18, 2.18, 33.63], [3.26, 0.45, 33.48], [7.26, 2.42, 33.3], [0.68, 1.92, 32.77], [3.16, 3.2, 32.37], [4.3, 1.45, 31.82], [0.91, 5.12, 31.7], [7.62, 3.45, 31.51], [1.37, 3.12, 31.34], [2.48, 1.27, 30.9], [4.91, 2.42, 30.11], [1.4, 6.16, 29.87], [2.39, 4.2, 29.75], [0.52, 2.43, 29.54], [1.65, 0.41, 29.3], [6.63, 3.88, 29.01], [0.58, 5.34, 28.24], [1.52, 3.45, 27.83], [3.71, 3.37, 27.7], [2.14, 1.52, 27.76], [4.28, 1.44, 27.71], [8.37, 3.36, 26.95], [7.65, 7.32, 46.37], [3.65, 10.75, 45.5], [4.81, 8.52, 45.49], [2.88, 6.74, 45.36], [3.92, 4.66, 45.18], [6.17, 4.45, 44.78], [2.84, 9.69, 44.12], [3.9, 7.77, 43.85], [6.4, 7.47, 43.61], [4.47, 5.79, 43.38], [6.73, 5.43, 43.14], [2.09, 7.7, 42.75], [4.65, 8.94, 42.27], [6.66, 8.51, 41.73], [7.81, 6.42, 41.53], [5.87, 4.69, 41.38], [1.3, 6.61, 41.24], [3.32, 6.14, 40.68], [5.8, 7.42, 40.28], [6.95, 5.68, 39.75], [3.55, 9.37, 39.57], [1.68, 7.7, 39.41], [4.02, 7.33, 39.23], [5.17, 5.6, 38.7], [7.65, 6.88, 38.3], [3.94, 10.43, 37.77], [5.07, 8.35, 37.59], [3.14, 6.62, 37.43], [4.27, 4.53, 37.26], [6.3, 4.03, 36.72], [3.04, 9.37, 36.32], [4.2, 7.63, 35.79], [6.53, 7.26, 35.61], [4.66, 5.59, 35.46], [7.0, 5.23, 35.28], [2.42, 7.54, 34.74], [4.9, 8.83, 34.34], [6.92, 8.32, 33.81], [8.05, 6.24, 33.63], [6.13, 4.51, 33.48], [1.52, 6.48, 33.3], [3.55, 5.97, 32.77], [6.03, 7.26, 32.37], [7.17, 5.49, 31.83], [3.7, 9.25, 31.59], [1.91, 7.53, 31.51], [4.28, 7.17, 31.31], [5.37, 5.38, 30.88], [7.95, 6.57, 30.33], [4.24, 10.23, 29.79], [5.43, 8.27, 29.78], [3.48, 6.49, 29.45], [4.48, 4.38, 29.31], [1.04, 7.94, 28.88], [3.55, 9.18, 28.19], [4.76, 7.34, 27.83], [6.86, 7.13, 27.71], [5.16, 5.39, 27.73], [7.28, 4.97, 27.5], [4.08, 7.49, 26.09]], "largest_force_eV_per_A": 0.057}, "notes_on_the_results": {"warnings": ["HfO₂'s bare levels, and so the dipole, are those of its partly filled plane, and may be far from a real surface's. So may the line-up, where the crystals hardly bond.", "The joined cell has rearranged, moving an atom of O in HfO₂ by 2.3 Å, and another search could end elsewhere.", "The crystals have begun to react or mix, and the values include that. These atoms have lost at least half of their shortest bonds to their own crystal, and are bonded to the other: 2 O of HfO₂ (from Hf to Zn)."]}, "run_times": ["structure search with the learned potential PET-MAD and D3 (252 atoms): 600 s on 16 vCPUs (Intel Xeon).", "r²SCAN+rVV10 potentials and edges of a bulk crystal in our DFT code, 2 runs (2 to 12 atoms): 4 to 13 s each on 16 vCPUs (AMD EPYC).", "HSE06 band edges of a bulk crystal in our DFT code, 2 runs (2 to 12 atoms): 9 to 26 s each on 16 vCPUs (AMD EPYC, Intel Xeon).", "r²SCAN+rVV10 relaxation of a slab in our DFT code, 3 runs (72 to 252 atoms): 52 to 1,423 s each on 16 vCPUs (AMD EPYC, Intel Xeon).", "r²SCAN+rVV10 single point of a slab in our DFT code (252 atoms): 345 s on 60 vCPUs (Intel Xeon).", "r²SCAN+rVV10 single point of a slab in our DFT code, 2 runs (72 to 180 atoms): 115 to 286 s each on 16 vCPUs (AMD EPYC, Intel Xeon)."]}